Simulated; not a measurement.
{"formula": "VWP4", "space_group": "Cm", "property": "orbital make-up of the electronic states", "method": {"name": "r²SCAN, with Löwdin's projections of the states", "program": "our DFT code", "known_error": "In our tests on 61 crystals, our DFT code and VASP agreed within 0.05 eV on a centre and 1 point on a share nine times in ten, but another choice of orbitals often changes a share by 10 to 60% of itself, and typically moves a centre by 0.1 eV, or by 0.3 for an early metal's d and 0.7 for a metal's p."}, "notes": ["Our DFT code projects the states on free atoms' orbitals, made orthogonal by Löwdin's method, and our own script averages over energy, so counts and shares are approximate.", "A shell's centre is the mean energy of the middle 80% of its filled states, over all its element's atoms, and its marks are the means around their 10% and 90% points. Its count includes its share of the bonds, so a formally empty shell has one too.", "Energies are from the Fermi level, and states are counted down to −17 eV. A shell may have gaps between its marks, so its centre is a mean and needn't be a level. Weight in a distant band can pull a mark far out, and the centre too.", "Densities of states are of both spins, and are converged to about 5%, except beside narrow peaks and in dips. Those at the Fermi level are averaged over about 0.1 eV, so beside a steep edge they take in its tail.", "The rest of the states lies in shells that aren't named, such as most elements' outer s, or in no orbital, as between the atoms. Most metals' empty p shells aren't projected on, so their neighbours' counts and shares take in part of that weight.", "These states are calculated without spin–orbit coupling, which would split W 5d."], "caution": "The crystal's structure or ground state is in some doubt; see the notes after the results.", "structure": {"cell": {"a": 8.482, "b": 3.166, "c": 7.292, "beta": 119.2}, "sites": [["V", "2a", 0, 0, 0], ["W", "2a", 0.3172, 0, 0.4045], ["P", "2a", 0.0211, 0, 0.6812], ["P", "2a", 0.302, 0, 0.7369], ["P", "2a", 0.5572, 0, 0.2954], ["P", "2a", 0.7567, 0, 0.101]], "relaxed_in": "r²SCAN", "starting_structure": "a guess, made by putting other elements into another crystal's structure, and relaxing or resizing it with learned potentials"}, "values": {"filled_shells": {"V 3d": {"electrons_per_atom": 4.1, "centre_eV": -2.51, "lower_mark_eV": -6.6, "upper_mark_eV": -0.5}, "W 5d": {"electrons_per_atom": 5.2, "centre_eV": -3.9, "lower_mark_eV": -9.2, "upper_mark_eV": -1.3}, "P 3p": {"electrons_per_atom": 3.4, "centre_eV": -4.58, "lower_mark_eV": -9.4, "upper_mark_eV": -1.9}}, "states_at_the_fermi_level_per_eV_per_atom": 0.32, "mean_states_per_eV_per_atom_in_ranges_from_the_fermi_level": {"−1.5 to 0 eV": 0.27, "−0.3 to 0 eV": 0.34, "0 to 0.3 eV": 0.32, "0 to 1.5 eV": 0.41}, "shares_at_the_fermi_level_percent": {"V 3d": 47, "W 5d": 27, "P 3p": 16, "the rest": 9}, "states_at_the_fermi_level_per_eV_per_atom_of_its_element": {"V 3d": 0.89, "W 5d": 0.52, "P 3p": 0.079}}, "ground_state": {"method": "r²SCAN", "program": "our DFT code", "energy_above_hull_meV_per_atom": 10, "magnetic_order": "ferromagnetic"}, "notes_on_the_results": {"notes": ["Within 1.5 eV of the Fermi level the density of states, per eV and atom and averaged over about 0.1 eV, is highest (0.66) at the upper end of that range. Within 1.5 eV of the Fermi level it is lowest (0.11) at −0.75 eV.", "The remaining notes are on the crystal's structure and ground state.", "DFT often gives a metal weak moments that the real one lacks, so this one's may not be real."]}, "run_times": {"this_property": ["Our DFT code, r²SCAN single point with density of states (6 atoms, 12×12×12 k-mesh, 23×23×23 k-mesh for the density of states, spin-polarised): 2.9 min on 16 vCPUs (AMD EPYC)."]}}